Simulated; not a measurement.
{"formula": "Hf2Ir5Sn", "space_group": "Pbam", "property": "plasma frequency and Fermi velocity", "method": {"name": "r²SCAN", "program": "The DFT code and BoltzTraP2 26.3.1", "known_error": "In our tests on 28 metals, its plasma frequencies missed the measured ones by 13% in the median and were mostly too high, most of all in the magnets Fe and FeSn, at 1.7 and 2.6 times the measured."}, "notes": ["BoltzTraP2 interpolated the bands from 972 irreducible k-points. The sums over the Fermi surface are at 300 K, without spin–orbit coupling. The plasma frequency is Drude's, unscreened. All electrons are taken to have one mean free path λ, which isn't calculated. Correlations that make electrons heavier are left out."], "structure": {"cell": {"a": 5.628, "b": 11.167, "c": 4.094}, "sites": [["Hf", "4g", 0.199, 0.1382, 0], ["Ir", "2b", 0, 0, 0.5], ["Ir", "4g", 0.218, 0.3805, 0], ["Ir", "4h", 0.0407, 0.751, 0.5], ["Sn", "2d", 0, 0.5, 0.5]], "relaxed_in": "r²SCAN", "starting_structure": "a guess, made by putting other elements into another crystal's structure, and relaxing or resizing it with learned potentials"}, "values": {"plasma_frequency_eV": 2.56, "rms_fermi_velocity_1e5_m_per_s": 3.43, "resistivity_times_mean_free_path_1e-16_ohm_m2": 27.5, "lowest_plasma_frequency_eV": 1.84, "highest_plasma_frequency_eV": 3.06, "resistivity_times_mean_free_path_along_best_axis_1e-16_ohm_m2": 19.9, "resistivity_times_mean_free_path_along_worst_axis_1e-16_ohm_m2": 51.3}, "ground_state": {"method": "r²SCAN", "program": "dft", "energy_above_hull_meV_per_atom": 0, "magnetic_order": "none"}, "notes_on_the_results": {"notes": ["The plasma frequency is 3.06 eV along c, 2.64 along a and 1.84 along b, with a root mean square of 2.56. On their own k-mesh, these sums have 0.34 states per eV and atom at the Fermi level.", "The resistivity times λ is 19.9 × 10⁻¹⁶ Ω m² along c, 25.3 along a and 51.3 along b, with a harmonic mean of 27.5."]}, "run_times": {"this_property": ["r²SCAN single point with band energies, 8 runs (16 atoms, 180 k-points): from 12 s (bands at 64 k-points) to 45 s (bands at 486 k-points) on 16 vCPUs, summing to 4.6 min.", "BoltzTraP2, band interpolation and Boltzmann transport, 4 runs (16 atoms): from 3 s (7 bands, 64 irreducible k-points) to 7 s (8 bands, 972 irreducible k-points) on 4 vCPUs (AMD EPYC), summing to 17 s.", "Together these used 74 vCPU-minutes."]}}